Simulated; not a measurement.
{"reaction": "ScCp2Cl + HI → ScCp2I + HCl", "what": "Protolysis in the gas: the I of HI takes the place of Cl on Sc, and that leaves with its H.", "abbreviations": {"Cp": "cyclopentadienyl, C5H5"}, "about": "One reaction of two uncharged molecules in the gas. The first is a precursor for atomic layer or chemical vapour deposition, a fragment of one or the product of its earlier exchanges, and the other a co-reactant, etchant, by-product or radical that it may meet. Such reactions run where doses overlap, and are only analogues of those on a surface. The reaction was listed by rule, so the same pair may react faster in another way, and its molecules may never have been made. Each is taken as a monomer, though some, such as BH3 and many of Al's, dimerise. Formulas show which atoms are joined, and no multiple bonds.", "method": {"program": "PySCF 2.15.1, in Gaussian basis sets with density fitting. Elements beyond Kr have scalar-relativistic core potentials, and lighter ones no relativity.", "search": "The learned potential OrbMol-v2 searched each molecule's shapes, conformers and spins. It sought the path from random guesses with the bonds half made, and by drawing the free molecules together, and followed each saddle down on both sides. Isomers of one complex are taken to interconvert freely.", "structures": "The lowest few forms of each molecule and the lowest path's saddles were relaxed in ωB97X-D3(BJ), in def2-TZVP with def2-SVP on C and H. So were that path's intermediates, and the reactants' complex and the deepest one where the potential binds them by over 34 kJ/mol, in one whole spin. That functional also gave the harmonic vibrations (by finite differences), the dipoles, the Mayer bond orders and the Hirshfeld charges, whose free atoms are spherical, spin-restricted Hartree–Fock ones.", "energies": "Single points on those structures in def2-TZVPD, with no counterpoise correction. ωB97M-V is the main method, and each molecule has the spin that is lowest in it. Open shells are unrestricted, and so is a singlet saddle, pair's complex or molecule with a partly filled d shell, where ωB97X-D3(BJ) finds that lower. Those states were tested for stability only in that functional, from which the others start. The d⁰ molecules of Cr, Ru and Os were tested too, unless a doubt says otherwise, but are taken as open shells only where all four functionals prefer that by 8 kJ/mol or more, since exact exchange favours it. Other singlet molecules are restricted and untested. r²SCAN has no exact exchange, and usually puts barriers too low. Spin–orbit coupling is left out, but for the levels of free O, OH and halogen atoms, which are from separate first-order PBE0 runs in our DFT code.", "thermal_terms": "Ideal gases at 1 bar, of rigid rotors with unscaled harmonic vibrations, each in one conformer. The entropy of modes under about 100 cm⁻¹ is damped by Grimme's formula. All the methods share these terms.", "rates": "Transition-state theory from the free reactants over each saddle, with Eckart's tunnelling. That is in series with their meeting, as hard spheres 5 Å across, and with the products' parting, by detailed balance with such a meeting (or for a single product, with its falling apart at kT/h). They're forward rates, in the limit of high pressure, with any complex in a steady state. An error of 10 kJ/mol changes one eightfold at 300 °C. The shared entropies' error can be tenfold too, and isn't in the spread."}, "known_errors": ["Against measurements on small molecules, ωB97M-V missed three of our five marks. Its reaction enthalpies are off by 7 kJ/mol on average (8%) in 27 cases with no transition metal, which passed, and by 20 (24%) in 14 with one, which missed. Its 16 rates of abstraction are off threefold on average, which passed. Its 12 other rates are off twentyfold, and their changes between like cases by 106%, which missed. The worst are its only two of transition metals: Ti(NMe2)4 with NH3 is ten million times too slow, for no known reason, and Fe(CO)4 with H2, which changes spin, 20,000 times too fast. Its 20 activation energies are off by 7 kJ/mol (42%), which missed. In that order CCSD(T), which lacks that Ti case, is off by 6%, 16%, elevenfold, eightfold and 21%. Four more cases have no calculated rate. Nearly all the rates are of silanes and germanes, and none is of Mo, W, Ru, Rh or Ir, nor of an exchange between centres, a silylation, an addition to an oxo or a transfer of O.", "In 47 random cases with a rate, most of them small, a separate search from other random starts gave one over ten times higher in 1 (2%), by 300,000 times, and over ten times lower in 2.", "DFT refines only the potential's lowest saddle for a stage, unless that fails. "], "molecules": {"ScCp2Cl": {"spin": "singlet", "reacting_bonds": ["Sc–Cl 2.37 Å, order 1.00"], "charges_e": ["Sc +0.44"], "dipole_D": 3.62, "symmetry_number": 1}, "HI": {"spin": "singlet", "reacting_bonds": ["H–I 1.61 Å, order 0.99"], "dipole_D": 0.51, "symmetry_number": 1}, "ScCp2I": {"spin": "singlet", "reacting_bonds": ["Sc–I 2.72 Å, order 0.99"], "charges_e": ["Sc +0.40"], "dipole_D": 4.42, "symmetry_number": 1}, "HCl": {"spin": "singlet", "reacting_bonds": ["H–Cl 1.28 Å, order 0.99"], "dipole_D": 1.26, "symmetry_number": 1}}, "reaction_enthalpy_at_298_K_kJ_mol": {"ωB97M-V": 2.5, "PW6B95-D3(BJ)": -0.3, "PBE0-D3(BJ)": -2.2, "r²SCAN-D4": 4.7, "range": "6.9 kJ/mol, of values near zero", "signs": "differ"}, "of_which_zero_point_kJ_mol": 2.8, "reaction_entropy_at_298_K_J_mol_K": -7.5, "ωB97M-V_reaction_free_energy_at_1_bar_kJ_mol": {"100 °C": 5.4, "200 °C": 6.4, "300 °C": 7.4, "400 °C": 8.5}, "paths": [{"whole_spin": "singlet", "tries": 88, "path": "The lowest found. A lower one may exist.", "stages": [{"no_barrier": "On the potential the free reactants can fall together into the products' complex with no barrier. ωB97X-D3(BJ) single points at 21 places on that approach, from +4 to -58 kJ/mol over those molecules in their lowest spins, show none over 4 kJ/mol, though one between two of them wouldn't show, and that functional and basis tend to bind more than ωB97M-V does."}], "lowest_complexes_found": [{"what": "the products' complex", "enthalpy_over_the_free_reactants_at_298_K_kJ_mol": {"ωB97M-V": -36.9, "PW6B95-D3(BJ)": -43.8, "PBE0-D3(BJ)": -46.7, "r²SCAN-D4": -40.8, "range": "9.8 kJ/mol, 23% of their mean size", "signs": "agree"}, "entropy_at_298_K_J_mol_K": -150.2, "parting": ["Sc–Cl 2.80 Å, order 0.40", "H–I 2.34 Å, order 0.17"], "forming": ["Sc–I 2.82 Å, order 0.79", "H–Cl 1.34 Å, order 0.79"], "charge_on_the_first_reactants_atoms_e": 0.15}]}], "rates": {"no_saddle": "The methods enter only by the reaction's free energy, so their agreement says nothing of the rate's error.", "°C": [100, 200, 300, 400], "log10_rate_constant_cm3_per_molecule_and_s": {"ωB97M-V": [-10.3, -10.2, -10.1, -10.1], "PW6B95-D3(BJ)": [-10.0, -10.0, -9.9, -9.9], "PBE0-D3(BJ)": [-9.9, -9.9, -9.8, -9.8], "r²SCAN-D4": [-10.5, -10.4, -10.3, -10.2], "range": [0.6, 0.5, 0.5, 0.4]}, "ωB97M-V_log10_chance_per_collision": [-0.7, -0.6, -0.6, -0.6], "ωB97M-V_limited_at_300_°C_by": "the products' parting, so this is only a ceiling, and the need to line up can make the real rate far lower"}, "run_times": ["search over shapes, conformers and spins, with the learned potential OrbMol-v2, 4 runs (2 to 22 atoms): 7 to 128 s each on 4 vCPUs (AMD EPYC, Intel Xeon).", "ωB97X-D3(BJ) relaxations and vibrations, and single points in four functionals, in PySCF, 2 runs (22 atoms): 3,303 to 3,565 s each on 8 vCPUs (AMD EPYC).", "ωB97X-D3(BJ) relaxations and vibrations, and single points in four functionals, in PySCF, 2 runs (2 atoms): 8 to 11 s each on 4 vCPUs (AMD EPYC).", "search for a reaction's path, with the learned potential OrbMol-v2 (24 atoms): 1,175 s on 16 vCPUs (AMD EPYC).", "ωB97X-D3(BJ) single points along a path, in PySCF (24 atoms): 368 s on 16 vCPUs (AMD EPYC).", "ωB97X-D3(BJ) relaxation of a complex, its vibrations, and single points in four functionals, in PySCF (24 atoms): 3,467 s on 16 vCPUs (AMD EPYC)."]}